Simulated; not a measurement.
{"material": "amorphous Al₃₉Ta₃₅Si₂₆ oxide", "family": "silicate, aluminate and oxynitride glasses", "design": {"Al": 39, "Mg": 0, "Sr": 0, "La": 0, "Y": 0, "Sc": 0, "Ta": 35, "Ti": 0, "nitrogen": 0}, "nominal_atomic_percent": {"Al": 13.09, "Ta": 11.74, "Si": 8.72, "O": 66.44}, "method": "One small cell of this glass, which a learned potential quenched from the melt. r²SCAN in the DFT code relaxed the atoms without spin, in a cell whose volume the potential had set, and HSE06 was run on the result. A gap lies between a cell's highest filled and lowest empty levels at Γ, so tail and defect states count. The formation energy is from the elements' crystals and O₂ and N₂ molecules, with no correction. The quench is many orders of magnitude faster than any real melt's, and the glass has no hydrogen or pores, so a deposited film may be denser or lighter. This composition may crystallise or unmix when it is really melted.", "check_against_measurements": "None of these values has been checked against measurements.", "atoms_in_the_cell": {"Al": 11, "O": 53, "Si": 7, "Ta": 9}, "shows_crystalline_order": false, "formation_energy_ev_per_atom": -2.976, "r2scan_gap_ev": 3.817, "hse06_gap_ev": 4.981, "relaxation": {"converged": true, "steps": 8, "energy_change_ev": -0.258, "largest_force_left_ev_per_angstrom": 0.049}, "structure_from_the_learned_potential": {"cubic_cell_side_angstrom": 10.525, "positions_angstrom": {"Al": [[6.63, 3.569, 7.849], [1.736, 0.361, 1.612], [8.739, 4.021, 10.241], [4.851, 0.821, 1.602], [0.213, 1.64, 9.687], [2.564, 8.599, 5.924], [2.947, 0.711, 4.365], [0.4, 8.608, 3.276], [0.414, 3.196, 1.711], [8.889, 2.634, 5.964], [3.21, 1.454, 9.488]], "O": [[1.681, 8.25, 4.447], [5.38, 9.435, 1.253], [5.609, 4.598, 9.1], [1.924, 8.461, 7.503], [1.75, 1.088, 10.492], [9.893, 0.169, 9.26], [7.307, 6.687, 6.382], [0.687, 2.491, 8.288], [4.495, 2.558, 1.366], [10.237, 4.106, 2.984], [9.884, 6.601, 5.812], [6.475, 0.304, 5.503], [3.633, 7.161, 5.826], [4.495, 0.543, 10.296], [5.858, 7.422, 9.741], [8.589, 1.28, 7.046], [3.187, 1.064, 7.822], [1.046, 9.386, 1.91], [5.053, 5.508, 4.225], [1.752, 5.534, 4.127], [9.913, 2.747, 0.305], [9.167, 6.854, 8.362], [4.238, 5.139, 0.836], [10.103, 7.085, 3.045], [7.357, 4.649, 0.632], [5.081, 9.697, 7.776], [0.575, 5.137, 8.081], [8.737, 8.874, 6.898], [7.102, 10.01, 9.327], [8.114, 3.524, 8.718], [9.563, 9.949, 3.684], [2.033, 3.67, 1.335], [6.359, 0.918, 2.686], [2.48, 3.904, 6.982], [1.045, 7.201, 9.592], [4.175, 7.83, 2.991], [1.188, 0.817, 4.674], [10.374, 3.604, 6.025], [4.042, 1.828, 5.174], [6.274, 6.93, 1.756], [7.419, 3.636, 6.116], [9.85, 5.357, 10.4], [6.702, 8.856, 3.486], [3.246, 6.268, 8.496], [3.524, 9.973, 5.472], [0.421, 1.483, 2.374], [3.389, 8.574, 9.719], [5.639, 2.126, 7.644], [3.259, 0.548, 2.579], [5.277, 4.681, 6.737], [3.377, 3.29, 9.613], [9.002, 1.673, 4.398], [8.172, 5.265, 4.196]], "Si": [[8.802, 7.23, 6.83], [10.362, 0.891, 3.821], [3.523, 3.658, 0.765], [0.856, 3.744, 7.32], [10.418, 6.143, 9.149], [2.386, 7.68, 8.814], [5.629, 8.27, 2.377]], "Ta": [[3.372, 6.521, 4.154], [7.37, 0.067, 3.95], [4.668, 0.823, 6.675], [6.653, 5.273, 5.285], [10.193, 5.604, 4.11], [3.893, 4.609, 8.043], [5.209, 9.263, 9.596], [8.499, 10.328, 8.126], [5.951, 5.775, 0.246]]}}, "structure_relaxed_by_dft": {"cubic_cell_side_angstrom": 10.525, "positions_angstrom": {"Al": [[6.642, 3.567, 7.902], [1.715, 0.345, 1.604], [8.763, 4.033, 10.252], [4.822, 0.792, 1.598], [0.195, 1.627, 9.703], [2.524, 8.617, 5.881], [2.929, 0.719, 4.36], [0.392, 8.621, 3.217], [0.423, 3.194, 1.725], [8.898, 2.611, 5.995], [3.199, 1.465, 9.49]], "O": [[1.638, 8.269, 4.417], [5.376, 9.444, 1.273], [5.627, 4.616, 9.125], [1.93, 8.427, 7.476], [1.743, 1.102, 10.499], [9.897, 0.135, 9.288], [7.332, 6.634, 6.418], [0.653, 2.493, 8.308], [4.512, 2.535, 1.378], [10.212, 4.146, 2.951], [9.881, 6.619, 5.763], [6.444, 0.346, 5.478], [3.618, 7.173, 5.797], [4.474, 0.521, 10.287], [5.914, 7.437, 9.72], [8.565, 1.268, 7.087], [3.139, 1.085, 7.819], [1.035, 9.358, 1.831], [5.081, 5.516, 4.213], [1.753, 5.58, 4.122], [9.909, 2.742, 0.325], [9.197, 6.862, 8.362], [4.254, 5.131, 0.876], [10.12, 7.062, 2.984], [7.379, 4.717, 0.605], [5.039, 9.705, 7.785], [0.57, 5.147, 8.032], [8.739, 8.864, 6.875], [7.107, 10.031, 9.291], [8.14, 3.512, 8.741], [9.582, 9.935, 3.661], [2.055, 3.659, 1.374], [6.346, 0.911, 2.709], [2.474, 3.873, 6.999], [1.075, 7.183, 9.593], [4.166, 7.877, 3.041], [1.174, 0.8, 4.688], [10.379, 3.573, 6.03], [4.001, 1.85, 5.177], [6.217, 6.929, 1.777], [7.432, 3.639, 6.151], [9.898, 5.341, 10.386], [6.693, 8.876, 3.501], [3.262, 6.238, 8.476], [3.506, 9.998, 5.489], [0.419, 1.48, 2.393], [3.415, 8.537, 9.691], [5.589, 2.175, 7.651], [3.228, 0.535, 2.574], [5.248, 4.698, 6.731], [3.392, 3.294, 9.635], [8.988, 1.643, 4.428], [8.163, 5.291, 4.214]], "Si": [[8.836, 7.223, 6.828], [10.352, 0.879, 3.834], [3.548, 3.653, 0.796], [0.854, 3.729, 7.324], [10.448, 6.135, 9.136], [2.394, 7.663, 8.794], [5.618, 8.282, 2.394]], "Ta": [[3.435, 6.509, 4.148], [7.358, 0.073, 3.961], [4.603, 0.867, 6.68], [6.7, 5.257, 5.294], [10.282, 5.636, 4.08], [3.905, 4.581, 8.033], [5.219, 9.259, 9.575], [8.524, 10.294, 8.136], [5.949, 5.792, 0.241]]}}, "run_times": ["a learned potential's quench at 7 K/ps in LAMMPS, 4 melts to a run, 4 runs (402 to 403 atoms): 3,153 to 3,649 s each on 4 vCPUs (AMD EPYC).", "a learned potential's quench of 6 small cells in LAMMPS (80 atoms): 243 s on 4 vCPUs (AMD EPYC).", "r²SCAN relaxation, 6 runs (80 to 81 atoms): 42 to 116 s each on 16 vCPUs (AMD EPYC, Intel Xeon).", "r²SCAN single point, 6 runs (80 to 81 atoms): 8 to 12 s each on 16 vCPUs (AMD EPYC).", "HSE06 single point, 6 runs (80 to 81 atoms): 21 to 35 s each on 16 vCPUs (AMD EPYC, Intel Xeon)."]}